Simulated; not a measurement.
{"formula": "Ag3SiP7", "space_group": "P2_1/m", "property": "band gap", "method": {"name": "HSE06, without phonons or spin–orbit coupling, but for the values that name the coupling", "program": "dft", "known_error": "In our tests on 80 compounds of Cu or Ag, HSE06 missed the measured gap by 0.35 eV on average, and was usually too narrow."}, "notes": ["HSE06's band edges were sought on its k-mesh, at points where the ground state's bands lie at or near their edges, and where its own levels pointed to a narrower gap. So a place that symmetry doesn't fix is usually taken from those bands, and is only rough.", "Coordinates of k are in the reciprocal axes of the conventional cell."], "values": {"band_gap_eV": 0.97, "gap_type": "indirect", "valence_top_at": "near k = (0.39, 0, −0.61)", "conduction_bottom_at": "near k = (0.2, 0, 0.42)", "least_direct_gap_eV": 1.02, "least_direct_gap_at": "near k = (0.28, 0, 0.39)", "band_gap_with_spin_orbit_eV": 0.96}, "structure": {"cell": {"a": 6.213, "b": 10.989, "c": 6.318, "beta": 106.93}, "sites": [["Ag", "2e", 0.0775, 0.25, 0.31], ["Ag", "4f", 0.3046, 0.6161, 0.6961], ["Si", "2e", 0.6932, 0.25, 0.9455], ["P", "2e", 0.3041, 0.25, 0.731], ["P", "4f", 0.1704, 0.0816, 0.8356], ["P", "4f", 0.1992, 0.6031, 0.2779], ["P", "4f", 0.2837, 0.0806, 0.1957]], "relaxed_in": "r²SCAN", "starting_structure": "a guess, made by putting other elements into another crystal's structure, and relaxing or resizing it with learned potentials"}, "ground_state": {"method": "r²SCAN", "program": "dft", "energy_above_hull_meV_per_atom": 23, "band_gap_eV": 0.6, "magnetic_order": "none"}, "notes_on_the_results": {"notes": ["At their nearest, the two edges' k-points lie 0.20 Å⁻¹ apart.", "The gap with spin–orbit coupling is HSE06's, less the 0.01 eV that the coupling takes from the gap in r²SCAN on this structure."]}, "run_times": {"this_property": ["HSE06 single point with band energies (22 atoms, 40 k-points, bands at 6 k-points): 27 s on 32 vCPUs (AMD EPYC).", "r²SCAN+SOC single point with band energies (22 atoms, 40 k-points, with a search for the band edges over many further k-points): 28 s on 16 vCPUs (AMD EPYC).", "Together these used 22 vCPU-minutes.", "Of these, the runs added for a study of the band edges with spin–orbit coupling (methods run: r²SCAN+SOC) used 7.5 vCPU-minutes.", "A calculation may also rest on runs that weren't added for it."]}}